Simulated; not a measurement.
{"property": "segregation of a dopant, solute or vacancy to a planar fault", "host": "SiC", "host_structure": "4H", "fault": "double Shockley stacking fault (6,2) on (0 0 0 1)", "guest": "interstitial H, at a charge of +1", "series": ["Interstitials at the double Shockley stacking fault (6,2) on (0 0 0 1) in 4H-SiC"], "definition": "A segregation energy is that of the cell with the guest at a site, less that with it at the reference, 14.8 Å from the fault's middle. A negative one means that the fault binds the guest. The fault's numbers are Zhdanov's, counted towards the Si face. The cell has a uniform background of opposite charge, and no free carriers. The record is for this charge alone, which needn't be the stable one. The fault is polar: in r²SCAN an electron's potential energy steps by −0.258 eV across it, as the height rises towards the cation face. So a positive guest lies 0.258 eV higher anywhere above the fault, until free carriers screen the step. Its energies are shifted to count from the crystal on the other side, with the repeated cell's own field taken out. Every method takes r²SCAN's step, so they agree more than they otherwise would. ", "method": "r²SCAN in VASP 6.6.1, with plane waves and PAW, in a fixed periodic cell of 288 sites, in which the faults lie 30 Å apart and the guest 10.7 Å from its images. The learned potential PET-MAD, which knows no charge, relaxed 37 starts, in the empty spheres and bonds near the fault and far from it. r²SCAN relaxed every atom from 20 starts, among them the potential's lowest forms, shaken and without symmetry. It took the PAW files C, Si and H, and our own optimiser moved the atoms. Any Bader charges are critic2's, on VASP's grid, and any moments are within the PAW spheres. The plane waves had a cutoff of 500 eV, with Gaussian smearing of 0.01 eV, and energies are taken to zero width. The k-mesh was 2×2×1, shifted off Γ. Each final structure was run with and without spin, unless it had closed shells and a gap of over 0.4 eV, and the lower state kept. HSE06 and PBEsol repeated the main sites as single points on r²SCAN's structures, at 500 and 500 eV. The structures were scaled by 1.001 for PBEsol, which brings the pure host to that functional's own volume. HSE06 began from r²SCAN's spin, at the one k-point (¼, ¼, ¼) and with a coarser grid for the orbitals, and its energies add r²SCAN's change from those to its own mesh and grid. There is no spin–orbit coupling, and no vibration or temperature. Neighbours are listed out to 2.30 Å, or to 1.22 times the nearest one's distance if that is more. The clean fault's and the perfect crystal's values are from smaller cells, with their own meshes and cutoffs. VASP's warning BRMIX is harmless where it comes from starting a charged cell with neutral atoms' densities.", "known_errors": "No segregation energy has been checked against a measurement. Wider or longer cells moved ten guests' energies by 0.003 eV (3%) on average, and at most by 0.019. A search with about three times the starts, and harder shakes, changed one of 32 cases drawn at random by over 0.01 eV: an interstitial H, by 0.08. None of those guests had a lone pair. Any checks and tests that are quoted were made in another program, our DFT code, on like cells. On 33 cases in semiconductors, the two programs' segregation energies differed on average by 0.005 eV (2%) in r²SCAN and 0.004 (2%) in HSE06, and at most by 0.04 of 1.5 eV.", "doubts": ["Some of these results are doubtful; see the notes after them."], "segregation_energy_on_the_lowest_site_found_near_the_fault's_middle_eV": {"r2SCAN": 0.003, "HSE06": 0.001, "PBEsol": 0.017}, "agreement": "A method is within 0.01 of zero, so the sign is unsure. They span 0.016, or 229% of their mean size.", "sites": [{"height_ang": 0.3, "segregation_energy_eV": {"r2SCAN": 0.142}, "r2SCAN": {"neighbours_ang": "1 C at 1.114, 1 Si at 1.742, 1 C at 2.053, 2 Si at 2.091", "bader_charge_e": 0.0, "gap_on_a_mesh_that_misses_the_band_edges_eV": 1.91}}, {"height_ang": 0.3, "segregation_energy_eV": {"r2SCAN": 0.188}, "r2SCAN": {"neighbours_ang": "1 C at 1.103, 1 Si at 1.727, 1 Si at 1.834, 1 C at 2.171, 1 C at 2.290", "bader_charge_e": -0.1, "gap_on_a_mesh_that_misses_the_band_edges_eV": 1.88}}, {"height_ang": -0.44, "segregation_energy_eV": {"r2SCAN": 0.124}, "r2SCAN": {"neighbours_ang": "1 C at 1.112, 1 Si at 1.814, 1 Si at 1.949, 1 C at 2.108, 1 Si at 2.134, 1 C at 2.241", "bader_charge_e": 0.1, "gap_on_a_mesh_that_misses_the_band_edges_eV": 1.93}}, {"height_ang": -2.21, "segregation_energy_eV": {"r2SCAN": 0.078, "HSE06": 0.077, "PBEsol": 0.071}, "r2SCAN": {"neighbours_ang": "1 C at 1.114, 1 Si at 1.750, 1 Si at 2.052, 1 C at 2.057, 1 Si at 2.120", "bader_charge_e": 0.1, "gap_on_a_mesh_that_misses_the_band_edges_eV": 1.98}}, {"height_ang": 2.82, "segregation_energy_eV": {"r2SCAN": 0.207}, "r2SCAN": {"neighbours_ang": "1 C at 1.113, 1 Si at 1.745, 1 C at 2.056, 1 Si at 2.072, 1 Si at 2.105", "bader_charge_e": 0.1, "gap_on_a_mesh_that_misses_the_band_edges_eV": 1.89}}, {"height_ang": -2.96, "segregation_energy_eV": {"r2SCAN": 0.064}, "r2SCAN": {"neighbours_ang": "1 C at 1.113, 1 Si at 1.797, 1 Si at 1.973, 1 C at 2.096, 1 Si at 2.126, 1 C at 2.268", "bader_charge_e": 0.1, "gap_on_a_mesh_that_misses_the_band_edges_eV": 2.03}}, {"height_ang": -4.77, "segregation_energy_eV": {"r2SCAN": 0.003, "HSE06": 0.001, "PBEsol": 0.017}, "r2SCAN": {"neighbours_ang": "1 C at 1.114, 1 Si at 1.714, 1 C at 2.043, 1 Si at 2.102, 1 Si at 2.129", "bader_charge_e": 0.0, "gap_on_a_mesh_that_misses_the_band_edges_eV": 2.12}}, {"height_ang": -11.78, "segregation_energy_eV": {"r2SCAN": 0.005}, "r2SCAN": {"neighbours_ang": "1 C at 1.112, 1 Si at 1.847, 1 Si at 1.893, 1 C at 2.139, 1 Si at 2.180, 1 C at 2.183", "bader_charge_e": 0.1, "gap_on_a_mesh_that_misses_the_band_edges_eV": 2.4}}, {"height_ang": 13.38, "segregation_energy_eV": {"r2SCAN": 0.263}, "r2SCAN": {"neighbours_ang": "1 C at 1.112, 1 Si at 1.839, 1 Si at 1.903, 1 C at 2.130, 1 Si at 2.178, 1 C at 2.194", "bader_charge_e": 0.1, "gap_on_a_mesh_that_misses_the_band_edges_eV": 2.34}}, {"height_ang": 14.66, "segregation_energy_eV": {"r2SCAN": 0.29}, "r2SCAN": {"neighbours_ang": "1 C at 1.115, 1 Si at 1.786, 1 Si at 2.011, 1 C at 2.078, 1 Si at 2.101", "bader_charge_e": 0.1, "gap_on_a_mesh_that_misses_the_band_edges_eV": 2.33}}, {"height_ang": -14.81, "role": "the reference", "stands_at_eV": 0.0, "r2SCAN": {"neighbours_ang": "1 C at 1.114, 1 Si at 1.739, 1 C at 2.045, 2 Si at 2.101", "bader_charge_e": 0.0, "gap_on_a_mesh_that_misses_the_band_edges_eV": 2.38}}], "clean_fault_r2SCAN": {"energy_mJ_per_m2": -1.0, "expansion_along_the_normal_ang": -0.014, "volume_for_each_site_ang3": 10.31}, "perfect_crystal_r2SCAN": {"space_group": "P6_3mc (186)", "unstrained_cell_to_which_the_indices_refer": {"a_ang": 3.076, "b_ang": 3.076, "c_ang": 10.071, "alpha": 90.0, "beta": 90.0, "gamma": 120.0}, "bulk_modulus_at_fixed_shape_and_sites_GPa": 228, "unstrained_gap_on_its_own_denser_mesh_eV": 2.61}, "structures_r2SCAN": {"about": "The atoms are those nearest the guest, in Å from it, with z along the fault's normal.", "cell_ang": [[9.228, -5.328, 0.0], [0.0, 10.655, 0.0], [-1.538, 0.888, 30.199]], "at_a_height_of_-4.77_ang": ["H 0.000 0.000 0.000", "C -0.702 0.429 0.752", "Si -0.804 0.489 -1.432", "C 0.775 -0.424 -1.842", "Si -0.762 -1.389 1.382", "Si 0.842 1.387 1.378", "C 0.783 -2.207 0.687", "C 2.323 0.460 0.686", "Si 0.776 -2.218 -1.209", "Si 2.328 0.471 -1.209", "Si -2.307 1.354 1.294", "Si 2.329 -1.322 1.321", "C -2.320 -0.438 -1.849", "C -0.760 2.264 -1.849", "C -2.290 -2.212 0.687", "C 0.790 3.124 0.687", "Si -2.291 -2.217 -1.203", "Si 0.794 3.128 -1.204"], "at_the_reference": ["H 0.000 0.000 0.000", "C -0.748 0.435 0.702", "Si -0.853 0.496 -1.432", "C 0.726 -0.416 -1.866", "Si -0.811 -1.383 1.354", "Si 0.795 1.399 1.353", "C 0.736 -2.199 0.659", "C 2.276 0.468 0.659", "Si 0.730 -2.209 -1.237", "Si 2.281 0.477 -1.237", "Si 2.283 -1.314 1.300", "Si -2.353 1.362 1.270", "C -2.366 -0.430 -1.875", "C -0.807 2.269 -1.875", "C -2.338 -2.206 0.658", "C 0.745 3.133 0.657", "Si -2.339 -2.209 -1.232", "Si 0.746 3.135 -1.233"]}, "notes_on_the_results": {"doubts": ["A relaxation ended before it had converged."]}, "run_times": ["r²SCAN relaxation of the perfect crystal, in VASP (8 atoms): 614 s on 16 vCPUs (AMD EPYC).", "r²SCAN relaxation of a fault, with single points of it and of the perfect crystal, in VASP, 2 runs (24 to 40 atoms): 540 to 1,242 s each on 32 vCPUs (AMD EPYC).", "a search of a guest's sites and forms on the learned potential PET-MAD (288 atoms): 357 s on 16 vCPUs (AMD EPYC).", "r²SCAN runs of the wide cell without a guest, in VASP, 2 runs (288 atoms): 902 to 5,371 s each on 32 vCPUs (AMD EPYC, Intel Xeon).", "r²SCAN relaxation and single point of a guest at one site, in VASP, 20 runs (289 atoms): 5,616 to 15,890 s each on 32 vCPUs (AMD EPYC, Intel Xeon).", "HSE06 single points on r²SCAN's structures, in VASP, 3 runs (289 atoms): 2,240 to 2,988 s each on 32 vCPUs (AMD EPYC).", "PBEsol search for the perfect crystal's volume, in VASP (8 atoms): 41 s on 16 vCPUs (AMD EPYC).", "PBEsol single points on r²SCAN's structures, in VASP, 3 runs (289 atoms): 383 to 559 s each on 32 vCPUs (AMD EPYC)."]}